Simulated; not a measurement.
{"formula": "Fr2LiGdAt6", "space_group": "Fm-3m", "property": "effective masses", "method": {"name": "r²SCAN+rVV10 without spin–orbit coupling or phonons, as the bare bands' conductivity masses, averaged over each edge's carriers at 300 K", "program": "The DFT code and BoltzTraP2 26.3.1", "known_error": "We have no test on magnets or on bands as narrow as its electrons', whose masses depend strongly on the functional, and whose real carriers often hop as small polarons."}, "notes": ["The distance to the next band is the least at one k-point, among the states within 0.1 eV of the edge.", "The masses are averaged over magnetic domains.", "Spin–orbit coupling on its heavy atoms can change the masses markedly.", "Spin–orbit coupling splits a degenerate valence top, and in our tests on nine cubic crystals made the holes' density-of-states mass 1.8 times lighter.", "The moments are held in their order, which a real crystal may have lost at 300 K. Another order, even of nearly the same energy, can halve or double a heavy mass.", "Values are capped at 50 mₑ. A heavier mass is only rough, and the interpolation's noise can make it far too light.", "The remaining notes are on the crystal's structure and ground state.", "Nearly all the compounds of At and Fr from which the hull is built are copies of like elements' compounds, so a missing competing phase is likelier than usual.", "Spin–orbit coupling, left out unless a result names it, is strong in At. In our r²SCAN tests it raised four astatides' formation energies by 0.2 eV per At atom, lowered KAtF₄'s by as much, and narrowed the astatides' gaps by up to 0.9 eV.", "The gap in r²SCAN+rVV10 is typically 20 to 30% too narrow, by our tests.", "With spin–orbit coupling a gap in r²SCAN+rVV10 is usually too narrow, so it needn't be nearer the real one than the gap without.", "r²SCAN+rVV10 can choose the wrong magnetic order, or give one to a crystal that really has none."], "caution": "Some of these results are doubtful; see the notes after them.", "values": {"electron_mass_mₑ": "over 50", "electron_density_of_states_mass_mₑ": 27, "effective_density_of_conduction_states_at_300_K_per_cm3": 3.4e+21, "distance_to_the_next_conduction_band_of_its_spin_eV": 0.04, "hole_mass_mₑ": 1.0, "hole_density_of_states_mass_mₑ": 4.2, "effective_density_of_valence_states_at_300_K_per_cm3": 2.2e+20, "distance_to_the_next_valence_band_of_its_spin_eV": 0.0}, "structure": {"cell": {"a": 12.26}, "sites": [["Fr", "8c", 0.25, 0.25, 0.25], ["Li", "4a", 0, 0, 0], ["Gd", "4b", 0.5, 0.5, 0.5], ["At", "24e", 0.2462, 0, 0]], "relaxed_in": "r²SCAN+rVV10", "starting_structure": "a guess, made by putting other elements into another crystal's structure, with its cell estimated from like compounds, by learned potentials and a fit to DFT's volumes"}, "ground_state": {"method": "r²SCAN+rVV10", "program": "dft", "energy_above_hull_meV_per_atom": 5, "magnetic_order": "antiferromagnetic", "kind_of_order_is_decided_in_this_method": false}, "notes_on_the_results": {"notes": ["Electrons: 550 mₑ in all directions. Their density-of-states mass, with all bands and valleys, is 26.5 mₑ. At the edge's own wavevector, the next band of its spin lies 0.05 eV higher. Among the states within 0.1 eV of the edge, that vertical distance falls to about 0.04 eV.", "Three bands of one spin meet at the valence top, to within 5 meV.", "The conduction bottom is probably gadolinium's empty 4f level, as it chiefly was in 161 of the 162 similar crystals with such heavy electrons whose edges we analysed. The electrons' masses then depend strongly on where that level falls, and in one repeat a second code's was nearly three times as heavy.", "The magnetic cell is twice as large as the crystal's primitive cell. That folds the bands, so the next band can be the same one, brought from another wavevector.", "The remaining notes are on the crystal's structure and ground state.", "The magnetic order is undecided, since the lowest states are too close to rank with confidence. The spins lie 8.7 Å or more apart and hardly couple, so they would be paramagnetic at all but the lowest temperatures.", "The ground state's band edges weren't searched for again with spin–orbit coupling, so its gap with that may be too wide."]}, "run_times": {"this_property": ["r²SCAN+rVV10 single point with band energies, 7 runs (20 atoms, 64 k-points, spin-polarised): from 5.3 min (bands at 1 k-point) to 25 min (bands at 320 k-points) on 16 vCPUs (Intel Xeon), summing to 93 min.", "BoltzTraP2, band interpolation and Boltzmann transport (20 atoms, 34 bands, 575 irreducible k-points): 12 s on 4 vCPUs (AMD EPYC).", "Together these used 25 vCPU-hours."]}}